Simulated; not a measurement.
{"reaction": "Ru(CH2CHCH2)2 + H2 → RuH2(CH2CHCH2)2", "what": "Oxidative addition in the gas: the metal inserts into the H–H bond of H2.", "abbreviations": {"CH2CHCH2": "allyl"}, "about": "One reaction of two uncharged molecules in the gas. The first is a precursor for atomic layer or chemical vapour deposition, a fragment of one or the product of its earlier exchanges, and the other a co-reactant, etchant, by-product or radical that it may meet. Such reactions run where doses overlap, and are only analogues of those on a surface. The reaction was listed by rule, so the same pair may react faster in another way, and its molecules may never have been made. Each is taken as a monomer, though some, such as BH3 and many of Al's, dimerise. Formulas show which atoms are joined, and no multiple bonds.", "method": {"program": "PySCF 2.15.1, in Gaussian basis sets with density fitting. Elements beyond Kr have scalar-relativistic core potentials, and lighter ones no relativity.", "search": "The learned potential OrbMol-v2 searched each molecule's shapes, conformers and spins. It sought the path from random guesses with the bonds half made, and by drawing the free molecules together, and followed each saddle down on both sides. Isomers of one complex are taken to interconvert freely.", "structures": "The lowest few forms of each molecule and the lowest path's saddles were relaxed in ωB97X-D3(BJ), in def2-TZVP with def2-SVP on C and H. So were that path's intermediates, and the reactants' complex and the deepest one where the potential binds them by over 34 kJ/mol, in one whole spin. That functional also gave the harmonic vibrations (by finite differences), the dipoles, the Mayer bond orders and the Hirshfeld charges, whose free atoms are spherical, spin-restricted Hartree–Fock ones.", "energies": "Single points on those structures in def2-TZVPD, with no counterpoise correction. ωB97M-V is the main method, and each molecule has the spin that is lowest in it. Open shells are unrestricted, and so is a singlet saddle, pair's complex or molecule with a partly filled d shell, where ωB97X-D3(BJ) finds that lower. Those states were tested for stability only in that functional, from which the others start. The d⁰ molecules of Cr, Ru and Os were tested too, unless a doubt says otherwise, but are taken as open shells only where all four functionals prefer that by 8 kJ/mol or more, since exact exchange favours it. Other singlet molecules are restricted and untested. r²SCAN has no exact exchange, and usually puts barriers too low. Spin–orbit coupling is left out, but for the levels of free O, OH and halogen atoms, which are from separate first-order PBE0 runs in our DFT code.", "CCSD(T)": "On restricted Hartree–Fock orbitals with a frozen core, in def2-TZVPP, plus MP2's change on going to def2-QZVPP. It isn't extrapolated to a complete basis. Transition metals' outer s and p shells, and the d shells of Ga to Br and In to I, are correlated in these valence bases with no counterpoise correction, which overbinds their saddles and complexes (by up to 26 kJ/mol, or 39%, in a few tests in MP2).", "thermal_terms": "Ideal gases at 1 bar, of rigid rotors with unscaled harmonic vibrations, each in one conformer. The entropy of modes under about 100 cm⁻¹ is damped by Grimme's formula. All the methods share these terms.", "rates": "Transition-state theory from the free reactants over each saddle, with Eckart's tunnelling. That is in series with their meeting, as hard spheres 5 Å across, and with the products' parting, by detailed balance with such a meeting (or for a single product, with its falling apart at kT/h). They're forward rates, in the limit of high pressure, with any complex in a steady state. An error of 10 kJ/mol changes one eightfold at 300 °C. The shared entropies' error can be tenfold too, and isn't in the spread."}, "known_errors": ["Against measurements on small molecules, ωB97M-V missed three of our five marks. Its reaction enthalpies are off by 7 kJ/mol on average (8%) in 27 cases with no transition metal, which passed, and by 20 (24%) in 14 with one, which missed. Its 16 rates of abstraction are off threefold on average, which passed. Its 12 other rates are off twentyfold, and their changes between like cases by 106%, which missed. The worst are its only two of transition metals: Ti(NMe2)4 with NH3 is ten million times too slow, for no known reason, and Fe(CO)4 with H2, which changes spin, 20,000 times too fast. Its 20 activation energies are off by 7 kJ/mol (42%), which missed. In that order CCSD(T), which lacks that Ti case, is off by 6%, 16%, elevenfold, eightfold and 21%. Four more cases have no calculated rate. Nearly all the rates are of silanes and germanes, and none is of Mo, W, Ru, Rh or Ir, nor of an exchange between centres, a silylation, an addition to an oxo or a transfer of O.", "In 47 random cases with a rate, most of them small, a separate search from other random starts gave one over ten times higher in 1 (2%), by 300,000 times, and over ten times lower in 2.", "DFT refines only the potential's lowest saddle for a stage, unless that fails. "], "molecules": {"Ru(CH2CHCH2)2": {"spin": "singlet", "other_spins_over_it_kJ_mol": {"triplet": {"ωB97M-V": 5.4, "PW6B95-D3(BJ)": 14.0, "PBE0-D3(BJ)": 3.5, "r²SCAN-D4": 4.9}}, "charges_e": ["Ru +0.36"], "dipole_D": 0.32, "symmetry_number": 2}, "H2": {"spin": "singlet", "reacting_bonds": ["H–H 0.76 Å, order 1.00"], "dipole_D": 0.0, "symmetry_number": 2}, "RuH2(CH2CHCH2)2": {"spin": "singlet", "reacting_bonds": ["Ru–H 1.54 Å, order 0.88"], "charges_e": ["Ru +0.37"], "dipole_D": 0.79, "symmetry_number": 2}}, "the_parted_bond_in_the_product": "H–H 1.72 Å, order 0.00", "reaction_enthalpy_at_298_K_kJ_mol": {"ωB97M-V": -92.4, "PW6B95-D3(BJ)": -81.5, "PBE0-D3(BJ)": -99.1, "r²SCAN-D4": -110.5, "CCSD(T)": -100.3, "range": "29.0 kJ/mol, 30% of their mean size", "signs": "agree"}, "of_which_zero_point_kJ_mol": 22.4, "reaction_entropy_at_298_K_J_mol_K": -130.8, "ωB97M-V_reaction_free_energy_at_1_bar_kJ_mol": {"100 °C": -43.5, "200 °C": -29.8, "300 °C": -16.0, "400 °C": -2.1}, "paths": [{"whole_spin": "singlet", "tries": 116, "path": "The lowest found. A lower one may exist.", "stages": [{"no_barrier": "On the potential the free reactants can fall together into an intermediate with both the old and the new bonds with no barrier. ωB97X-D3(BJ) single points at 23 places on that approach, from +9 to -77 kJ/mol over those molecules in their lowest spins, show none over 4 kJ/mol, though one between two of them wouldn't show, and that functional and basis tend to bind more than ωB97M-V does."}, {"imaginary_mode_cm-1": "548i", "enthalpy_over_the_free_reactants_at_298_K_kJ_mol": {"ωB97M-V": -64.9, "PW6B95-D3(BJ)": -55.6, "PBE0-D3(BJ)": -70.9, "r²SCAN-D4": -77.4, "CCSD(T)": -74.2, "range": "21.8 kJ/mol, 32% of their mean size", "signs": "agree"}, "of_which_zero_point_kJ_mol": 15.8, "entropy_at_298_K_J_mol_K": -121.7, "parting": ["H–H 1.24 Å, order 0.27"], "forming": ["Ru–H 1.62 Å, order 0.64", "Ru–H 1.57 Å, order 0.70"], "charge_on_the_first_reactants_atoms_e": 0.08, "structure_Å": "Ru 0.00 0.00 0.00; C -1.07 -1.78 -0.61; H -1.32 -1.87 -1.67; H -1.91 -1.96 0.07; C 0.25 -2.08 -0.19; H 1.03 -2.39 -0.88; C 0.53 -1.68 1.16; H 1.57 -1.73 1.51; H -0.21 -1.88 1.94; C 0.56 2.07 0.20; H 0.44 2.39 -0.84; H 0.11 2.73 0.95; C 1.70 1.30 0.53; H 2.07 1.26 1.56; C 2.13 0.34 -0.41; H 2.92 -0.37 -0.16; H 2.02 0.57 -1.48; H -1.55 0.44 0.14; H -0.96 0.25 1.21"}], "lowest_complexes_found": [{"what": "an intermediate with both the old and the new bonds", "enthalpy_over_the_free_reactants_at_298_K_kJ_mol": {"ωB97M-V": -67.2, "PW6B95-D3(BJ)": -58.3, "PBE0-D3(BJ)": -68.6, "r²SCAN-D4": -65.5, "range": "10.3 kJ/mol, 16% of their mean size", "signs": "agree"}, "entropy_at_298_K_J_mol_K": -116.0, "parting": ["H–H 0.88 Å, order 0.60"], "forming": ["Ru–H 1.74 Å, order 0.35", "Ru–H 1.71 Å, order 0.34"], "charge_on_the_first_reactants_atoms_e": -0.01}]}], "rates": {"°C": [100, 200, 300, 400], "log10_rate_constant_cm3_per_molecule_and_s": {"ωB97M-V": [-8.8, -8.8, -8.7, -8.7], "PW6B95-D3(BJ)": [-8.8, -8.8, -8.7, -8.8], "PBE0-D3(BJ)": [-8.8, -8.8, -8.7, -8.7], "r²SCAN-D4": [-8.8, -8.8, -8.7, -8.7], "CCSD(T)": [-8.8, -8.8, -8.7, -8.7], "range": [0.0, 0.0, 0.0, 0.1]}, "ωB97M-V_log10_chance_per_collision": [0.0, 0.0, 0.0, 0.0], "ωB97M-V_limited_at_300_°C_by": "the reactants' meeting, so this is only a ceiling, and the need to line up can make the real rate far lower", "ωB97M-V_tunnelling_factor_at_the_highest_saddle": [1.0, 1.0, 1.0, 1.0]}, "doubts": ["A single product has to lose its energy in collisions, so at a reactor's low pressure the rate can be far lower, or the product may fall apart in another way.", "Some of these results are doubtful; see the notes after them."], "notes_on_the_results": {"doubts": ["Its highest saddle lies below the free reactants in electronic energy, where transition-state theory overstates the rate."]}, "run_times": ["search over shapes, conformers and spins, with the learned potential OrbMol-v2, 3 runs (2 to 19 atoms): 12 to 144 s each on 4 vCPUs (AMD EPYC, Intel Xeon).", "ωB97X-D3(BJ) relaxations and vibrations, and single points in four functionals, in PySCF, 2 runs (17 to 19 atoms): 1,282 to 1,658 s each on 8 vCPUs (Intel Xeon).", "ωB97X-D3(BJ) relaxations and vibrations, and single points in four functionals, in PySCF (2 atoms): 8 s on 4 vCPUs (AMD EPYC).", "search for a reaction's path, with the learned potential OrbMol-v2 (19 atoms): 579 s on 16 vCPUs (AMD EPYC).", "ωB97X-D3(BJ) single points along a path, in PySCF (19 atoms): 395 s on 8 vCPUs (AMD EPYC).", "ωB97X-D3(BJ) saddle search and vibrations, and single points in four functionals, in PySCF (19 atoms): 800 s on 8 vCPUs (Intel Xeon).", "ωB97X-D3(BJ) relaxation of a complex, its vibrations, and single points in four functionals, in PySCF (19 atoms): 1,011 s on 8 vCPUs (Intel Xeon).", "CCSD(T) in a triple-zeta basis, and MP2 in that and a quadruple-zeta one, in PySCF, 3 runs (17 to 19 atoms): 2,769 to 4,503 s each on 32 vCPUs (AMD EPYC, Intel Xeon).", "CCSD(T) in a triple-zeta basis, and MP2 in that and a quadruple-zeta one, in PySCF (2 atoms): 4 s on 4 vCPUs (AMD EPYC)."]}